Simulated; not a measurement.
{"property": "nucleation of a metal on a surface: a small cluster, flat against heaped", "metal": "In", "atoms": 6, "substrate": "W(110)", "series": ["In clusters on W(110), by the number of atoms", "Clusters of 6 atoms on W(110), by the metal", "Clusters of 6 In atoms, by the substrate"], "slab": "The slab was cut from the bulk crystal, and its lowest 48 atoms are held. Its cell has 96 atoms.", "method": "Plane-wave PAW DFT, with a dipole correction, a 3×3 k-mesh and 0.15 eV of Gaussian smearing, from which the energies are extrapolated to none. r²SCAN+rVV10 (cutoff 450 eV) chose the structures. RPBE (420 eV) and PBEsol (420 eV) relaxed those again wherever they give a value, with no wider search. Each of these has its own lattice constant. In the DFT code each final energy had a search for lower electronic states with collinear spins, which doesn't try every magnetic order. There is no spin–orbit, zero-point or thermal term, and no vibrations were calculated. The free atom is in each method's lowest state, which needn't be the real atom's.", "search": "The learned potentials PET-MAD-S v1.6.0 and PET-OMat-S v1.0.0 (with D3) relaxed 200 random, grown and altered starts, and any that split or came within 4.3 Å of its periodic image was dropped. r²SCAN+rVV10 at 450 eV on a 2×2 k-mesh shifted off Γ began to relax 20 of their low structures, and went on with 8, of which 4 had the full settings. A potential also chose some of the relaxations' steps, but every structure here ends on DFT's own forces (at most 0.06 eV/Å, or 0.08 in the other relaxed methods).", "definitions": "A cluster is heaped if an atom sits on top of others, or stands over 1.2 Å above one and clearly further from the slab, so an upright one counts. Any other is called flat, and can be tilted, puckered or even three-dimensional. Either may be a saddle. One under which a bond of the slab has parted counts apart, as reacted. Reactions, alloying and defects weren't searched for. But for their difference, the energies are of the lower of flat and heaped, and a positive binding is a gain.", "known_errors": "This method missed our own marks against measurements. In r²SCAN+rVV10, dimers' binding on metals had a median error of 47% (0.09 eV; always guessing the measured median gives 34%), too strong in 6 of 14, with the right sign in 10 of 11 changes over 0.1 eV. Lone atoms' binding, nearly all on metals, had a median error of 26% (0.53 eV; always guessing the measured median gives 15%), too strong in 21 of 26, with the right sign in 48 of 62 changes over 0.1 eV. Whether the flat cluster of six is the lower gave the observed wetting in 50 of 59 pairs, and wrongly said 'wets' in 9 and 'does not wet' in 0, while guessing that metals alone are wetted gets 50. No nitride, silica or passivated face was among these. A search of twice the effort from another seed, on 25 random pairs of this sort, ended over 0.1 eV lower for 8 of 129 structures and as much higher for 1 (by at most 1.2 eV, or 11% of that one's binding against free atoms). It found 6 forms that the first hadn't, and missed 3. With a denser mesh (and a metal one layer thicker) or a wider sheet, the binding per atom of 12 clusters of four against free atoms moved by at most 0.09 eV (2%). Heaped less flat moved by at most 0.11 eV (10% of its mean size), but for one case whose new search missed the lowest heap, by 2.0 eV.", "doubts": ["Some of these results are doubtful; see the notes after them."], "energies_eV": {"heaped less flat, for the whole cluster (positive if flat is lower)": {"r²SCAN+rVV10": 1.21, "RPBE": 0.76, "PBEsol": 1.08}, "binding per atom, against lone adatoms": {"r²SCAN+rVV10": 0.26, "RPBE": 0.15, "PBEsol": 0.26}, "binding of the last atom, against a lone adatom": {"r²SCAN+rVV10": 0.4, "RPBE": 0.19, "PBEsol": 0.32}, "binding per atom, against free atoms": {"r²SCAN+rVV10": 3.61, "RPBE": 2.71, "PBEsol": 3.57}, "binding against two clusters, of 4 and 2 atoms": {"r²SCAN+rVV10": 0.49, "RPBE": 0.26, "PBEsol": 0.4}, "binding against two clusters, of 3 and 3 atoms": {"r²SCAN+rVV10": 0.6, "RPBE": 0.33, "PBEsol": 0.5}}, "agreement_on_the_sign": {"heaped less flat, for the whole cluster (positive if flat is lower)": "all 3 methods agree", "binding per atom, against lone adatoms": "all 3 methods agree"}, "structures_in_r²SCAN+rVV10": {"surface_cell_ang": [[10.95, -7.74], [7.3, 10.33]], "flat": {"shape": "planar", "raised_atoms": 0, "distances_between_neighbours_ang": [2.95, 2.95, 2.95, 2.95, 2.98, 2.98], "each_atom's_nearest_in_the_slab_ang": ["W 2.77, W 2.97, W 3.18, W 3.18", "W 2.84, W 2.87, W 3.20", "W 2.77, W 2.97, W 3.18, W 3.18", "W 2.84, W 2.87, W 3.20", "W 2.84, W 2.87, W 3.20", "W 2.84, W 2.87, W 3.20"], "heights_over_the_clean_slab's_highest_atom_but_H_ang": [2.34, 2.38, 2.34, 2.38, 2.38, 2.38], "largest_move_of_a_slab_atom_but_H_ang": 0.09, "bader_charge_e": 0.2, "atoms'_Hirshfeld_moments_muB": [0.0, 0.0, 0.0, 0.0, 0.0, 0.0], "moment_of_the_cell_muB": 0.0, "work_function_eV": 4.62, "binding_within_the_cluster_lifted_off_and_frozen_eV": 7.89, "binding_of_that_frozen_cluster_to_the_slab_eV": 13.77, "distance_to_its_periodic_image_ang": 6.0, "atoms_from_its_middle_ang": ["In -1.93 -2.73 -0.03", "In 2.73 -0.11 0.01", "In 1.93 2.73 -0.03", "In -1.01 2.54 0.01", "In 1.01 -2.54 0.01", "In -2.73 0.11 0.01"], "nearest_slab_atoms_ang": ["W -2.78 -3.93 -2.38", "W 2.78 3.93 -2.38", "W -1.83 1.30 -2.41", "W 1.83 -1.30 -2.41", "W -3.67 -1.33 -2.29", "W 0.03 3.90 -2.29", "W -0.03 -3.90 -2.29", "W 3.67 1.33 -2.29", "W -0.88 -1.25 -2.37", "W 0.88 1.25 -2.37", "W 2.73 -3.89 -2.33", "W -4.57 1.28 -2.33", "W 4.57 -1.28 -2.33", "W -2.73 3.89 -2.33"]}, "heaped": {"shape": "three-dimensional", "raised_atoms": 1, "distances_between_neighbours_ang": [2.93, 2.96, 2.96, 3.06, 3.11, 3.13, 3.18, 3.19, 3.43, 3.85], "each_atom's_nearest_in_the_slab_ang": ["W 2.80, W 3.01", "W 2.87, W 2.88, W 3.06", "W 2.71, W 3.01", "W 4.53", "W 2.87, W 2.88, W 3.06", "W 2.77, W 2.89"], "heights_over_the_clean_slab's_highest_atom_but_H_ang": [2.42, 2.37, 2.33, 4.59, 2.38, 2.33], "largest_move_of_a_slab_atom_but_H_ang": 0.11, "bader_charge_e": 0.23, "atoms'_Hirshfeld_moments_muB": [0.0, 0.0, 0.0, 0.0, 0.0, 0.0], "moment_of_the_cell_muB": 0.0, "work_function_eV": 4.54, "binding_within_the_cluster_lifted_off_and_frozen_eV": 8.33, "binding_of_that_frozen_cluster_to_the_slab_eV": 12.12, "distance_to_its_periodic_image_ang": 5.8, "atoms_from_its_middle_ang": ["In 0.69 0.87 -0.31", "In -2.44 0.78 -0.36", "In -1.54 -2.27 -0.41", "In -0.63 -0.64 1.85", "In 1.56 -2.06 -0.36", "In 2.36 3.32 -0.41"], "nearest_slab_atoms_ang": ["W -2.32 -3.31 -2.78", "W 3.24 4.55 -2.73", "W 1.41 1.96 -2.79", "W -3.21 -0.71 -2.70", "W 0.43 -3.28 -2.70", "W -1.31 1.99 -2.72", "W 2.35 -0.60 -2.72", "W -0.43 -0.63 -2.67", "W -4.08 1.93 -2.67", "W 3.21 -3.22 -2.67", "W 0.46 4.53 -2.73", "W 4.15 1.93 -2.73"]}}, "lone_adatom": {"binding_against_the_free_atom_eV": {"r²SCAN+rVV10": 3.35, "RPBE": 2.55, "PBEsol": 3.31}, "in_r²SCAN+rVV10": {"each_atom's_nearest_in_the_slab_ang": ["W 2.80, W 2.80, W 3.15, W 3.16"], "heights_over_the_clean_slab's_highest_atom_but_H_ang": [2.26], "largest_move_of_a_slab_atom_but_H_ang": 0.06, "bader_charge_e": 0.12, "atoms'_Hirshfeld_moments_muB": [0.0], "moment_of_the_cell_muB": 0.0, "work_function_eV": 4.8}}, "free_atom's_unpaired_electrons": {"r²SCAN+rVV10": 1.0, "RPBE": 1.0, "PBEsol": 1.0}, "clean_slab_in_r²SCAN+rVV10": {"work_function_eV": 4.98}, "other_runs": "Those of the lone adatom, the clean slab and the other references are in this pair's record of two atoms, and each smaller cluster's in its own.", "notes_on_the_results": {"doubts": ["With 6 In a learned potential gave a lower structure that came too near its periodic image, such as an endless chain, so a larger cell may hold a lower and longer shape."]}, "run_times": ["search for a cluster's structures on the learned potential PET-MAD-S v1.6.0 (102 atoms): 239 s on 8 vCPUs (Intel Xeon).", "search for a cluster's structures on the learned potential PET-OMat-S v1.0.0 (102 atoms): 483 s on 8 vCPUs (AMD EPYC).", "r²SCAN+rVV10 points of a first look at a cluster (first steps chosen on PET-MAD-S v1.6.0, corrected to them), in the DFT code, 11 runs (102 atoms): 207 to 557 s each on 8 vCPUs (AMD EPYC, AMD EPYC 9755, Intel Xeon).", "r²SCAN+rVV10 points of a first look at a cluster (first steps chosen on PET-OMat-S v1.0.0, corrected to them), in the DFT code, 9 runs (102 atoms): 183 to 962 s each on 8 vCPUs (AMD EPYC, AMD EPYC 9755, Intel Xeon).", "r²SCAN+rVV10 points that relax a cluster, with the search for lower states (first steps chosen on PET-MAD-S v1.6.0, corrected to them), in the DFT code, 3 runs (102 atoms): 1,055 to 1,371 s each on 32 vCPUs (AMD EPYC 9755).", "r²SCAN+rVV10 points that relax a cluster, with the search for lower states (first steps chosen on PET-OMat-S v1.0.0, corrected to them), in the DFT code (102 atoms): 1,258 s on 32 vCPUs (AMD EPYC 9755).", "RPBE points that relax a cluster, with the search for lower states (first steps chosen on PET-MAD-S v1.6.0, corrected to them), in the DFT code, 2 runs (102 atoms): 543 to 609 s each on 32 vCPUs (AMD EPYC 9755).", "PBEsol points that relax a cluster, with the search for lower states (first steps chosen on PET-MAD-S v1.6.0, corrected to them), in the DFT code, 2 runs (102 atoms): 415 to 481 s each on 32 vCPUs (AMD EPYC 9755).", "r²SCAN+rVV10 single points of a cluster lifted off its slab, with the search for lower states, in the DFT code, 2 runs (6 atoms): 110 to 288 s each on 8 vCPUs (AMD EPYC, AMD EPYC 9755)."]}